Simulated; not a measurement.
{"material": "P6₃/mmc InGaO₃(10-12) on F-43m InSb(110)", "family": "junctions of semiconductors and insulators", "design": {"substrate": "InSb", "film": "InGaO3", "fit": 1}, "method": "One abrupt interface between two stoichiometric slabs in vacuum, at 0 K, with the film strained to the substrate. Indices are on the axes of each space group's standard setting. Each crystal was relaxed beforehand in r²SCAN+rVV10 in VASP. The learned potential PET-MAD ranked its faces and endings, and with D3 chose the arrangement, and but for magnetic metals and some other magnets set the film's thinning and inner displacements and each slab's far face, which DFT holds as they are. r²SCAN+rVV10 in our DFT code (PAW, 480 eV, dipole correction) relaxed up to 6 Å on each side of the interface, and the same atoms of each slab alone, for up to three pairs of endings. The values are those of the pair with the highest work of separation less the cost of its two cuts, which is the potential's less what the bare slabs gain in DFT. Band edges are those of the unstrained bulk crystals in HSE06, plus any spin–orbit shift from r²SCAN in VASP, lined up by the atoms' potentials in each slab's middle, and followed to the interface along any field there.", "check_against_measurements": {"summary": "The valence offsets were compared with published measurements on 103 pairs, whatever face was measured, and the conduction offsets on 40, many of them derived from measured gaps. They were 0.91 and 0.93 eV off (root mean square). Half of the valence offsets were within 0.38 eV, but 19 missed by over 1 eV, and the worst by 3.9 eV. Sorted afterwards, those with a face that is said to be made neutral by a partly filled plane, or with a warning of a field, did no better than predicting no change, and those with a gap of over 6 eV were about 1.2 eV off. The work and the dipole are unchecked. About a fifth of the library was added after this comparison: most of its magnets, ordered alloys and semimetals, every crystal of over 24 atoms, and those with Pr, Nd or a noble gas.", "properties": {"valence offset": {"bar": "missed, with a mean error in a change of 0.92 eV, against a bar of 0.35 and 1.76 for predicting no change", "least_change_taken_as_resolved": "0.95 eV"}, "conduction offset": {"bar": "missed, with a mean error in a change of 0.70 eV, against a bar of 0.35 and 1.42 for predicting no change", "least_change_taken_as_resolved": "0.95 eV"}}}, "known_limit": "Our DFT code often warns that a k-mesh, which is shifted off Γ, lacks the crystal's symmetry. For 107 bulk crystals with that warning, the HSE06 gaps were within 0.1 eV of VASP's. Its effect on the slabs is untested.", "warnings": ["Nothing tests how far the two crystals would react in time, or whether this interface could be grown. Other faces, endings or oxygen contents can give very different values."], "caution": "Some of these results are doubtful; see the notes after them.", "substrate": {"formula": "InSb", "space_group": "F-43m", "lattice_lengths_A": [6.528, 6.528, 6.528], "face": "(110)", "cells_in_the_ending": 1, "outer_planes_before_relaxing": "InSb, InSb at 2.3 Å", "on_the_relaxed_bare_face": "each element's outermost atom lies at a depth of 0.0 Å for Sb and 0.8 Å for In", "hse06_gap_eV": 0.09, "r2scan_rvv10_gap_without_spin_orbit_coupling_eV": 0.09, "spin_orbit_coupling_included": true, "bare_ionisation_energy_eV": 4.6, "bare_electron_affinity_eV": 4.51}, "film": {"formula": "InGaO3", "space_group": "P6_3/mmc", "lattice_lengths_A": [3.322, 3.322, 12.027], "face": "(10-12)", "cells_in_the_ending": 1, "outer_planes_before_relaxing": "O₂, GaO at 0.9 Å, In₂ at 1.3 Å, GaO at 1.7 Å (the cut goes through a plane of O₄, and leaves it partly filled, with O₂)", "on_the_relaxed_bare_face": "each element's outermost atom lies at a depth of 0.0 Å for O, 1.0 Å for Ga and 1.1 Å for In", "note": "The lattice lengths are the unstrained crystal's, and the bare levels the strained film's.", "hse06_gap_eV": 3.3, "r2scan_rvv10_gap_without_spin_orbit_coupling_eV": 2.19, "spin_orbit_coupling_included": true, "bare_ionisation_energy_eV": 9.3, "bare_electron_affinity_eV": 6.01}, "fit": "2 cells of InGaO₃(10-12) on 3 of InSb(110), with [1-210] along [001], in 90.4 Å² and 200 atoms; the film is strained by +3.9% and −1.7% in the plane and −0.6% along its normal", "values": {"valence_offset_eV": -3.33, "conduction_offset_eV": -0.12, "work_of_separation_J_per_m2": 0.87, "shortest_distance_across_A": 2.06, "interface_dipole_eV": 1.38, "alignment": "a broken gap (type III), with the lower conduction edge in InGaO₃ and the higher valence edge in InSb"}, "standard_errors": {"valence_offset_eV": 0.2, "conduction_offset_eV": 0.2, "interface_dipole_eV": 0.2}, "definitions": {"valence_offset_eV": "The film's valence edge less the substrate's.", "conduction_offset_eV": "The film's conduction edge less the substrate's.", "work_of_separation_J_per_m2": "The energy to part the interface into two relaxed slabs, with the film still strained.", "shortest_distance_across_A": "The shortest distance between an atom of the substrate and one of the film.", "interface_dipole_eV": "How far joining raises the film's levels against the substrate's, from where a common vacuum level puts them.", "standard_errors": "Rough allowances for tied endings, a field in a slab, charge in r²SCAN's bands or a semimetal's gap on the k-mesh. They aren't statistical, and leave out the method's own error."}, "search": ["the learned potential PET-MAD, with D3's dispersion, relaxed 32 placings, and has a work of separation of 1.06 J/m² for this one", "InSb ends, before relaxing and in one cell of its face, in InSb, InSb at 2.3 Å", "InGaO₃ ends, before relaxing and in one cell of its face, in O₂, GaO at 0.9 Å, In₂ at 1.3 Å, GaO at 1.7 Å (the cut goes through a plane of O₄, and leaves it partly filled, with O₂)"], "other_endings": [], "bonding": "shortest distance across 2.06 Å (O–Sb, the film's atom first); contacts within 1.17 times their covalent radii and 0.7 Å of both atoms' shortest: O–Sb 1.1 per nm² at 2.06 Å, O–In 3.3 per nm² at 2.11–2.36 Å, In–Sb 1.1 per nm² at 2.91 Å, Ga–Sb 1.1 per nm² at 2.95 Å", "structure": {"cell_A": [[0.0, 6.528, 0.0], [-13.847, 0.0, 0.0], [0.0, 0.0, 53.76]], "symbols": "In Sb In Sb In Sb In Sb In Sb In Sb In Sb In Sb In Sb In Sb In Sb In Sb In Sb In Sb In Sb In Sb In Sb In Sb In Sb In Sb In Sb In Sb In Sb In Sb In Sb In Sb In Sb In Sb In Sb In Sb O O Ga O In In O Ga O O O O Ga O In In O Ga O O O O Ga O In In O Ga O O O O Ga O In In O Ga O O O O Ga O In In O Ga O O O O Ga O In In O Ga O O O O Ga O In In O Ga O O O O Ga O In In O Ga O O O O Ga O In In O Ga O O O O Ga O In In O Ga O O O O Ga O In In O Ga O O O O Ga O In In O Ga O O O O Ga O In In O Ga O O O O Ga O In In O Ga O O", "substrate_atoms": 60, "positions_from_the_learned_potential_A": [[-6.93, 3.73, 7.42], [-9.23, 5.1, 6.6], [-9.22, 6.47, 9.1], [-6.92, 1.58, 9.2], [-6.92, 3.26, 11.47], [-9.23, 4.9, 11.47], [-9.23, 0.0, 13.78], [-6.92, 1.63, 13.78], [-6.92, 3.26, 16.09], [-9.23, 4.9, 16.09], [-9.23, 0.0, 18.39], [-6.92, 1.63, 18.39], [-6.92, 3.26, 20.7], [-9.23, 4.9, 20.7], [-9.23, 0.0, 23.01], [-6.92, 1.63, 23.01], [-6.82, 3.3, 25.29], [-9.18, 4.84, 25.22], [-9.27, 0.13, 27.3], [-6.91, 1.71, 27.57], [-2.31, 3.73, 7.42], [-4.62, 5.1, 6.6], [-4.61, 6.47, 9.1], [-2.3, 1.58, 9.2], [-2.31, 3.26, 11.47], [-4.62, 4.9, 11.47], [-4.62, 0.0, 13.78], [-2.31, 1.63, 13.78], [-2.31, 3.26, 16.09], [-4.62, 4.9, 16.09], [-4.62, 0.0, 18.39], [-2.31, 1.63, 18.39], [-2.31, 3.26, 20.7], [-4.62, 4.9, 20.7], [-4.62, 0.0, 23.01], [-2.31, 1.63, 23.01], [-2.42, 3.09, 25.45], [-4.55, 4.95, 25.42], [-4.44, 0.47, 27.44], [-2.05, 1.77, 28.08], [-11.54, 3.73, 7.42], [-13.85, 5.1, 6.6], [-13.84, 6.47, 9.1], [-11.53, 1.58, 9.2], [-11.54, 3.26, 11.47], [0.0, 4.9, 11.47], [0.0, 0.0, 13.78], [-11.54, 1.63, 13.78], [-11.54, 3.26, 16.09], [0.0, 4.9, 16.09], [0.0, 0.0, 18.39], [-11.54, 1.63, 18.39], [-11.54, 3.26, 20.7], [0.0, 4.9, 20.7], [0.0, 0.0, 23.01], [-11.54, 1.63, 23.01], [-11.57, 3.41, 25.2], [-0.15, 4.74, 25.15], [-0.09, 6.43, 27.29], [-11.71, 1.6, 27.31], [-6.55, 5.62, 47.16], [-10.69, 5.6, 46.85], [-10.91, 3.97, 46.16], [-1.66, 3.97, 46.3], [-6.91, 3.98, 46.06], [-0.4, 5.6, 45.67], [-12.77, 3.97, 45.5], [-3.19, 3.97, 45.21], [-4.96, 3.97, 44.7], [-9.77, 3.97, 44.59], [-2.64, 5.6, 44.44], [-7.46, 5.6, 44.54], [-9.28, 5.6, 43.76], [-0.16, 5.6, 43.53], [-5.71, 5.6, 43.31], [-12.57, 3.97, 43.25], [-11.18, 5.6, 42.89], [-1.98, 5.6, 42.68], [-3.83, 5.61, 42.03], [-8.48, 5.6, 41.99], [-1.57, 3.97, 41.89], [-6.19, 0.71, 41.98], [-8.06, 0.71, 41.12], [-12.72, 3.95, 41.08], [-4.38, 3.98, 40.68], [-11.3, 5.6, 40.68], [-9.88, 0.72, 40.28], [-0.7, 3.97, 40.24], [-2.54, 3.99, 39.43], [-7.2, 3.97, 39.41], [-0.26, 5.6, 39.37], [-4.94, 5.6, 39.35], [-6.77, 5.6, 38.54], [-11.43, 5.59, 38.5], [-3.09, 5.61, 38.1], [-10.01, 3.97, 38.1], [-8.59, 5.61, 37.7], [-13.26, 5.6, 37.66], [-1.25, 5.62, 36.85], [-5.91, 5.6, 36.83], [-12.82, 3.97, 36.79], [-3.65, 0.7, 36.77], [-5.48, 0.71, 35.96], [-10.14, 3.95, 35.92], [-1.8, 3.98, 35.52], [-8.72, 5.6, 35.52], [-7.3, 0.72, 35.12], [-11.97, 3.97, 35.08], [-13.83, 3.97, 34.2], [-4.62, 3.96, 34.26], [-11.53, 5.6, 34.23], [-2.34, 5.6, 34.16], [-4.15, 5.61, 33.45], [-8.83, 5.61, 33.27], [-0.53, 5.59, 32.9], [-7.37, 3.96, 32.97], [-5.96, 5.58, 32.65], [-10.67, 5.59, 32.56], [-12.54, 5.53, 31.77], [-3.38, 5.63, 31.69], [-10.36, 4.01, 31.56], [-1.04, 0.68, 31.45], [-2.85, 0.73, 30.74], [-7.37, 4.06, 30.72], [-12.94, 3.96, 30.32], [-5.8, 5.56, 30.55], [-4.63, 0.6, 29.83], [-9.14, 4.03, 30.08], [-9.44, 5.7, 29.3], [-13.19, 5.63, 29.11], [-6.55, 2.35, 47.16], [-10.69, 2.34, 46.85], [-10.91, 0.7, 46.16], [-1.66, 0.71, 46.3], [-6.91, 0.72, 46.06], [-0.4, 2.34, 45.67], [-12.77, 0.7, 45.5], [-3.19, 0.71, 45.21], [-4.96, 0.71, 44.7], [-9.77, 0.7, 44.59], [-2.64, 2.34, 44.44], [-7.46, 2.34, 44.54], [-9.28, 2.34, 43.76], [-0.16, 2.34, 43.53], [-5.71, 2.34, 43.31], [-12.57, 0.7, 43.25], [-11.18, 2.33, 42.89], [-1.98, 2.34, 42.68], [-3.83, 2.34, 42.03], [-8.48, 2.34, 41.99], [-1.57, 0.71, 41.89], [-6.19, 3.97, 41.98], [-8.06, 3.97, 41.12], [-12.72, 0.69, 41.08], [-4.38, 0.71, 40.68], [-11.3, 2.33, 40.68], [-9.88, 3.98, 40.28], [-0.7, 0.71, 40.24], [-2.54, 0.73, 39.43], [-7.2, 0.71, 39.41], [-0.26, 2.34, 39.37], [-4.94, 2.33, 39.35], [-6.77, 2.34, 38.54], [-11.43, 2.32, 38.5], [-3.09, 2.34, 38.1], [-10.01, 0.7, 38.1], [-8.59, 2.35, 37.7], [-13.26, 2.34, 37.66], [-1.25, 2.36, 36.85], [-5.91, 2.34, 36.83], [-12.82, 0.71, 36.79], [-3.65, 3.96, 36.77], [-5.48, 3.97, 35.96], [-10.14, 0.69, 35.92], [-1.8, 0.71, 35.52], [-8.72, 2.33, 35.52], [-7.3, 3.98, 35.12], [-11.97, 0.71, 35.08], [-13.82, 0.7, 34.2], [-4.65, 0.72, 34.25], [-11.52, 2.34, 34.21], [-2.36, 2.34, 34.17], [-4.19, 2.33, 33.41], [-8.83, 2.34, 33.24], [-0.57, 2.33, 32.91], [-7.32, 0.72, 33.0], [-5.97, 2.36, 32.46], [-10.68, 2.38, 32.52], [-12.59, 2.4, 31.75], [-3.35, 2.28, 31.71], [-10.46, 0.71, 31.6], [-1.12, 3.96, 31.35], [-2.96, 3.94, 30.9], [-7.39, 0.62, 30.83], [-12.84, 0.68, 30.48], [-5.98, 2.34, 30.23], [-4.56, 3.96, 29.92], [-9.14, 0.78, 30.24], [-9.46, 2.37, 29.45], [-12.41, 2.26, 29.1]], "relaxed_positions_A": [[-6.93, 3.73, 7.42], [-9.23, 5.1, 6.6], [-9.22, 6.47, 9.1], [-6.92, 1.58, 9.2], [-6.92, 3.26, 11.47], [-9.23, 4.9, 11.47], [-9.23, 0.0, 13.78], [-6.92, 1.63, 13.78], [-6.92, 3.26, 16.09], [-9.23, 4.9, 16.09], [-9.23, 0.0, 18.39], [-6.92, 1.63, 18.39], [-6.92, 3.26, 20.7], [-9.23, 4.9, 20.7], [-9.23, 0.0, 23.01], [-6.92, 1.63, 23.01], [-6.79, 3.33, 25.27], [-9.18, 4.84, 25.23], [-9.25, 0.14, 27.3], [-6.91, 1.75, 27.58], [-2.31, 3.73, 7.42], [-4.62, 5.1, 6.6], [-4.61, 6.47, 9.1], [-2.3, 1.58, 9.2], [-2.31, 3.26, 11.47], [-4.62, 4.9, 11.47], [-4.62, 0.0, 13.78], [-2.31, 1.63, 13.78], [-2.31, 3.26, 16.09], [-4.62, 4.9, 16.09], [-4.62, 0.0, 18.39], [-2.31, 1.63, 18.39], [-2.31, 3.26, 20.7], [-4.62, 4.9, 20.7], [-4.62, 0.0, 23.01], [-2.31, 1.63, 23.01], [-2.37, 3.06, 25.47], [-4.5, 4.95, 25.42], [-4.46, 0.43, 27.49], [-2.08, 1.76, 28.12], [-11.54, 3.73, 7.42], [-13.85, 5.1, 6.6], [-13.84, 6.47, 9.1], [-11.53, 1.58, 9.2], [-11.54, 3.26, 11.47], [0.0, 4.9, 11.47], [0.0, 0.0, 13.78], [-11.54, 1.63, 13.78], [-11.54, 3.26, 16.09], [0.0, 4.9, 16.09], [0.0, 0.0, 18.39], [-11.54, 1.63, 18.39], [-11.54, 3.26, 20.7], [0.0, 4.9, 20.7], [0.0, 0.0, 23.01], [-11.54, 1.63, 23.01], [-11.56, 3.4, 25.21], [-0.13, 4.75, 25.16], [-0.11, 6.43, 27.33], [-11.71, 1.58, 27.31], [-6.55, 5.61, 47.18], [-10.68, 5.59, 46.87], [-10.91, 3.96, 46.18], [-1.66, 3.97, 46.33], [-6.91, 3.98, 46.09], [-0.4, 5.6, 45.69], [-12.77, 3.96, 45.53], [-3.19, 3.97, 45.23], [-4.95, 3.97, 44.73], [-9.77, 3.96, 44.61], [-2.64, 5.6, 44.46], [-7.46, 5.59, 44.56], [-9.27, 5.59, 43.79], [-0.16, 5.59, 43.55], [-5.71, 5.6, 43.34], [-12.56, 3.96, 43.27], [-11.17, 5.59, 42.91], [-1.98, 5.6, 42.71], [-3.83, 5.6, 42.05], [-8.48, 5.6, 42.02], [-1.57, 3.97, 41.91], [-6.19, 0.7, 42.0], [-8.05, 0.7, 41.14], [-12.72, 3.95, 41.1], [-4.37, 3.97, 40.71], [-11.3, 5.59, 40.7], [-9.88, 0.71, 40.31], [-0.7, 3.97, 40.27], [-2.53, 3.98, 39.46], [-7.2, 3.97, 39.43], [-0.26, 5.6, 39.4], [-4.93, 5.59, 39.38], [-6.76, 5.6, 38.56], [-11.43, 5.58, 38.52], [-3.08, 5.6, 38.13], [-10.01, 3.96, 38.12], [-8.59, 5.61, 37.73], [-13.25, 5.6, 37.69], [-1.24, 5.62, 36.88], [-5.91, 5.6, 36.85], [-12.82, 3.97, 36.82], [-3.64, 0.69, 36.8], [-5.48, 0.7, 35.98], [-10.14, 3.95, 35.94], [-1.8, 3.97, 35.55], [-8.72, 5.59, 35.54], [-7.3, 0.71, 35.15], [-11.96, 3.97, 35.11], [-13.83, 3.96, 34.24], [-4.62, 3.95, 34.29], [-11.52, 5.59, 34.26], [-2.35, 5.6, 34.2], [-4.15, 5.6, 33.47], [-8.84, 5.61, 33.31], [-0.53, 5.58, 32.93], [-7.39, 3.96, 32.98], [-5.98, 5.58, 32.66], [-10.68, 5.58, 32.57], [-12.53, 5.52, 31.78], [-3.4, 5.61, 31.72], [-10.32, 4.0, 31.58], [-1.03, 0.68, 31.5], [-2.85, 0.7, 30.76], [-7.4, 4.04, 30.74], [-12.98, 3.95, 30.33], [-5.83, 5.55, 30.55], [-4.64, 0.58, 29.83], [-9.15, 4.02, 30.08], [-9.43, 5.7, 29.29], [-13.22, 5.63, 29.14], [-6.55, 2.35, 47.18], [-10.68, 2.33, 46.87], [-10.91, 0.7, 46.18], [-1.66, 0.7, 46.33], [-6.91, 0.71, 46.09], [-0.4, 2.33, 45.69], [-12.77, 0.7, 45.53], [-3.19, 0.7, 45.23], [-4.95, 0.7, 44.73], [-9.77, 0.7, 44.61], [-2.64, 2.34, 44.46], [-7.46, 2.33, 44.56], [-9.27, 2.33, 43.79], [-0.16, 2.33, 43.55], [-5.71, 2.34, 43.34], [-12.56, 0.7, 43.27], [-11.17, 2.33, 42.91], [-1.98, 2.33, 42.71], [-3.83, 2.34, 42.05], [-8.48, 2.34, 42.02], [-1.57, 0.7, 41.91], [-6.19, 3.97, 42.0], [-8.05, 3.97, 41.14], [-12.72, 0.69, 41.1], [-4.37, 0.71, 40.71], [-11.3, 2.33, 40.7], [-9.88, 3.98, 40.31], [-0.7, 0.7, 40.27], [-2.53, 0.72, 39.46], [-7.2, 0.7, 39.43], [-0.26, 2.33, 39.4], [-4.93, 2.33, 39.38], [-6.76, 2.33, 38.56], [-11.43, 2.32, 38.52], [-3.08, 2.34, 38.13], [-10.01, 0.7, 38.12], [-8.59, 2.34, 37.73], [-13.25, 2.33, 37.69], [-1.24, 2.35, 36.88], [-5.91, 2.34, 36.85], [-12.82, 0.7, 36.82], [-3.64, 3.96, 36.8], [-5.48, 3.97, 35.98], [-10.14, 0.69, 35.94], [-1.8, 0.71, 35.55], [-8.72, 2.33, 35.54], [-7.3, 3.98, 35.15], [-11.96, 0.7, 35.11], [-13.81, 0.7, 34.25], [-4.64, 0.71, 34.28], [-11.52, 2.34, 34.24], [-2.36, 2.33, 34.2], [-4.19, 2.32, 33.42], [-8.85, 2.33, 33.29], [-0.56, 2.33, 32.93], [-7.34, 0.71, 33.01], [-5.98, 2.35, 32.5], [-10.7, 2.38, 32.53], [-12.57, 2.39, 31.79], [-3.38, 2.26, 31.72], [-10.45, 0.71, 31.62], [-1.13, 3.95, 31.4], [-2.97, 3.92, 30.91], [-7.4, 0.64, 30.84], [-12.86, 0.68, 30.5], [-5.97, 2.32, 30.27], [-4.57, 3.95, 29.92], [-9.15, 0.77, 30.25], [-9.47, 2.36, 29.42], [-12.46, 2.26, 29.1]], "largest_force_eV_per_A": 0.034}, "notes_on_the_results": {"warnings": ["r²SCAN inverts InSb's bands, at least with spin–orbit coupling, so its shifts are those of its p and s levels at Γ, which were told apart once beforehand. Its edges are less sure for that.", "The slab of InGaO₃ carries a field, by which its levels are put 0.35 eV lower at the interface than in its middle. The values are less sure for that.", "Alone, the slab of InGaO₃ has states deep in its gap, as a face that isn't fully reconstructed does. Its bare levels, the dipole and the work may therefore be far from a real surface's, and so may the line-up where the crystals hardly bond.", "In r²SCAN's narrower gaps the two crystals' bands overlap, so charge that passes between them may make the offsets too small."]}, "run_times": ["structure search with the learned potential PET-MAD and D3 (200 atoms): 579 s on 16 vCPUs (AMD EPYC).", "r²SCAN+rVV10 potentials and edges of a bulk crystal in our DFT code, 2 runs (2 to 10 atoms): 5 to 6 s each on 16 vCPUs (AMD EPYC).", "HSE06 band edges of a bulk crystal in our DFT code, 2 runs (2 to 10 atoms): 6 to 8 s each on 16 vCPUs (AMD EPYC).", "r²SCAN+rVV10 relaxation of a slab in our DFT code, 3 runs (60 to 200 atoms): 188 to 1,431 s each on 16 vCPUs (Intel Xeon).", "r²SCAN+rVV10 single point of a slab in our DFT code, 3 runs (60 to 200 atoms): 61 to 595 s each on 16 vCPUs (Intel Xeon)."]}